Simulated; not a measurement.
{"series": "Cl in elemental metals, between the sites", "what_changes": "the host", "about": "These values are gathered from the members' own records, and the series may have further members that aren't given here. A pair of members is compared in the methods that have both. The methods disagree on it if two put it in opposite orders, each by more than any stated margin, and it's otherwise too close to tell if one is within that margin. Signs are counted likewise. A percentage is null where the mean size is within the margin. Agreement between methods doesn't show that they're right.", "quantities": [{"quantity": "the static solution energy from the guest's element, in eV", "methods_and_checks": [{"for": ["Ti", "V", "Cu", "Nb", "Mo", "Ru", "Rh", "Pd", "Ag", "Hf", "Ta", "β-Ta", "W", "β-W", "Re", "Ir", "Pt", "Au"], "about": "The guest's element is taken as Cl₂ gas. Calculated in VASP, in an ideal crystal, at r²SCAN's structures, which began from learned potentials' searches. The other methods are single points. We found no sound measurement for this sort of guest and host, so these values are unchecked."}, {"for": ["Fe", "Ni"], "about": "The guest's element is taken as Cl₂ gas. Calculated in VASP, in an ideal crystal, at RPBE's structures, which began from learned potentials' searches. The other methods are single points. We found no sound measurement for this sort of guest and host, so these values are unchecked."}], "members": [{"member": "Ti", "r²SCAN": -0.68, "r²SCAN+rVV10": -0.84, "PBEsol": -0.72, "RPBE": -0.01}, {"member": "V", "note": "Its own record lists a doubt.", "r²SCAN+rVV10": 0.58, "PBEsol": 0.71, "RPBE": 1.44}, {"member": "Fe", "note": "Its own record lists a doubt.", "RPBE": 4.77, "r²SCAN": 3.75, "PBEsol": 4.64}, {"member": "Ni", "RPBE": 4.69, "r²SCAN": 5.06, "PBEsol": 4.34}, {"member": "Cu", "note": "Its own record lists a doubt.", "r²SCAN": 4.06, "r²SCAN+rVV10": 4.12, "PBEsol": 4.08, "RPBE": 3.95}, {"member": "Nb", "r²SCAN+rVV10": 0.52, "PBEsol": 0.83, "RPBE": 1.41}, {"member": "Mo", "r²SCAN": 6.17, "r²SCAN+rVV10": 6.08, "PBEsol": 5.78, "RPBE": 6.27}, {"member": "Ru", "note": "Its own record lists a doubt.", "r²SCAN": 6.8, "r²SCAN+rVV10": 6.73, "PBEsol": 6.63, "RPBE": 6.87}, {"member": "Rh", "note": "Its own record lists a doubt.", "r²SCAN": 5.27, "r²SCAN+rVV10": 5.25, "PBEsol": 5.32, "RPBE": 5.3}, {"member": "Pd", "note": "Its own record lists a doubt.", "r²SCAN": 3.09, "r²SCAN+rVV10": 3.03, "PBEsol": 3.32, "RPBE": 3.36}, {"member": "Ag", "r²SCAN": 2.04, "r²SCAN+rVV10": 2.03, "PBEsol": 2.37, "RPBE": 2.12}, {"member": "Hf", "r²SCAN": -0.78, "r²SCAN+rVV10": -0.96, "PBEsol": -0.74, "RPBE": -0.06}, {"member": "Ta", "r²SCAN": 1.45, "r²SCAN+rVV10": 1.28, "PBEsol": 1.59, "RPBE": 2.12}, {"member": "β-Ta", "r²SCAN": 1.58, "r²SCAN+rVV10": 1.4, "PBEsol": 1.41, "RPBE": 2.15}, {"member": "W", "r²SCAN": 8.39, "r²SCAN+rVV10": 8.3, "PBEsol": 7.78, "RPBE": 8.31}, {"member": "β-W", "r²SCAN": 6.34, "r²SCAN+rVV10": 6.18, "PBEsol": 5.69, "RPBE": 6.42}, {"member": "Re", "note": "Its own record lists a doubt.", "r²SCAN": 6.22, "r²SCAN+rVV10": 6.15, "PBEsol": 6.14, "RPBE": 6.53}, {"member": "Ir", "note": "Its own record lists a doubt.", "r²SCAN": 8.26, "r²SCAN+rVV10": 8.23, "PBEsol": 8.25, "RPBE": 8.24}, {"member": "Pt", "note": "Its own record lists a doubt.", "r²SCAN": 5.26, "r²SCAN+rVV10": 5.25, "PBEsol": 5.43, "RPBE": 5.32}, {"member": "Au", "note": "Its own record lists a doubt.", "r²SCAN": 2.98, "r²SCAN+rVV10": 2.98, "PBEsol": 3.34, "RPBE": 3.11}]}, {"quantity": "the static migration barrier in the easiest direction, in eV", "methods_and_checks": [{"for": ["Ti", "V", "Cu", "Nb", "Mo", "Ru", "Rh", "Pd", "Ag", "Hf", "Ta", "β-Ta", "W", "β-W", "Re", "Ir", "Pt", "Au"], "about": "Calculated in VASP, in an ideal crystal, at r²SCAN's structures, which began from learned potentials' searches. The other methods are single points. We found no sound measurement for this sort of guest and host, so these values are unchecked."}, {"for": ["Fe", "Ni"], "about": "Calculated in VASP, in an ideal crystal, at RPBE's structures, which began from learned potentials' searches. The other methods are single points. We found no sound measurement for this sort of guest and host, so these values are unchecked."}], "members": [{"member": "Ti", "r²SCAN": 1.25, "r²SCAN+rVV10": 1.25, "PBEsol": 1.07, "RPBE": 1.15}, {"member": "V", "note": "Its own record lists a doubt.", "r²SCAN": 0.7, "r²SCAN+rVV10": 0.71, "PBEsol": 0.71, "RPBE": 0.67}, {"member": "Fe", "note": "With vacancies in equilibrium, RPBE has only about 10^-18 of the guests as interstitials at 400 °C. Its own record lists a doubt.", "RPBE": 0.19, "r²SCAN": 0.41, "PBEsol": 0.03}, {"member": "Ni", "note": "With vacancies in equilibrium, RPBE has only about 10^-18 of the guests as interstitials at 400 °C.", "RPBE": 0.46, "r²SCAN": 0.33, "PBEsol": 0.66}, {"member": "Cu", "note": "With vacancies in equilibrium, r²SCAN has only about 10^-19 of the guests as interstitials at 400 °C. Its own record lists a doubt.", "r²SCAN": 0.32, "r²SCAN+rVV10": 0.34, "PBEsol": 0.3, "RPBE": 0.2}, {"member": "Nb", "r²SCAN": 1.05, "r²SCAN+rVV10": 1.08, "PBEsol": 1.09, "RPBE": 0.96}, {"member": "Mo", "note": "With vacancies in equilibrium, r²SCAN has only about 10^-23 of the guests as interstitials at 400 °C.", "r²SCAN": 0.14, "r²SCAN+rVV10": 0.14, "PBEsol": 0.12, "RPBE": 0.13}, {"member": "Ru", "note": "With vacancies in equilibrium, r²SCAN has only about 10^-25 of the guests as interstitials at 400 °C. Its own record lists a doubt.", "r²SCAN": 0.89, "r²SCAN+rVV10": 0.91, "PBEsol": 0.93, "RPBE": 0.83}, {"member": "Rh", "note": "With vacancies in equilibrium, r²SCAN has only about 10^-22 of the guests as interstitials at 400 °C. Its own record lists a doubt.", "r²SCAN": 1.31, "r²SCAN+rVV10": 1.36, "PBEsol": 1.5, "RPBE": 1.26}, {"member": "Pd", "note": "With vacancies in equilibrium, r²SCAN has only about 10^-16 of the guests as interstitials at 400 °C. Its own record lists a doubt.", "r²SCAN": 0.37, "r²SCAN+rVV10": 0.41, "PBEsol": 0.56, "RPBE": 0.31}, {"member": "Ag", "note": "With vacancies in equilibrium, r²SCAN has only about 10^-16 of the guests as interstitials at 400 °C.", "r²SCAN": 0.29, "r²SCAN+rVV10": 0.3, "PBEsol": 0.28, "RPBE": 0.19}, {"member": "Hf", "r²SCAN": 2.08, "r²SCAN+rVV10": 2.09, "PBEsol": 1.85, "RPBE": 1.89}, {"member": "Ta", "note": "With vacancies in equilibrium, r²SCAN has only about 10^-1 of the guests as interstitials at 400 °C.", "r²SCAN": 1.09, "r²SCAN+rVV10": 1.11, "PBEsol": 1.08, "RPBE": 0.95}, {"member": "β-Ta", "note": "With vacancies in equilibrium, r²SCAN has only about 10^-1 of the guests as interstitials at 400 °C.", "r²SCAN": 0.91, "r²SCAN+rVV10": 0.93, "PBEsol": 0.88, "RPBE": 0.82}, {"member": "W", "note": "With vacancies in equilibrium, r²SCAN has only about 10^-30 of the guests as interstitials at 400 °C.", "r²SCAN": 0.18, "r²SCAN+rVV10": 0.18, "PBEsol": 0.17, "RPBE": 0.18}, {"member": "β-W", "note": "With vacancies in equilibrium, r²SCAN has only about 10^-15 of the guests as interstitials at 400 °C.", "r²SCAN": 1.02, "r²SCAN+rVV10": 1.05, "PBEsol": 1.09, "RPBE": 0.96}, {"member": "Re", "note": "With vacancies in equilibrium, r²SCAN has only about 10^-17 of the guests as interstitials at 400 °C. Its own record lists a doubt.", "r²SCAN": 0.72, "r²SCAN+rVV10": 0.68, "PBEsol": 0.56, "RPBE": 0.67}, {"member": "Ir", "note": "With vacancies in equilibrium, r²SCAN has only about 10^-31 of the guests as interstitials at 400 °C. Its own record lists a doubt.", "r²SCAN": 2.1, "r²SCAN+rVV10": 2.11, "PBEsol": 1.99, "RPBE": 1.9}, {"member": "Pt", "note": "With vacancies in equilibrium, r²SCAN has only about 10^-22 of the guests as interstitials at 400 °C. Its own record lists a doubt.", "r²SCAN": 1.01, "r²SCAN+rVV10": 1.02, "PBEsol": 0.95, "RPBE": 0.88}, {"member": "Au", "note": "With vacancies in equilibrium, r²SCAN has only about 10^-16 of the guests as interstitials at 400 °C. Its own record lists a doubt.", "r²SCAN": 0.34, "r²SCAN+rVV10": 0.37, "PBEsol": 0.46, "RPBE": 0.34}], "agreement": {"margin": 0.03, "all methods": {"on_each_member's_sign": {"agree": 19, "disagree": 0, "too_close_to_tell": 1}, "on_each_pair's_order": {"agree": 162, "disagree": 9, "too_close_to_tell": 19}}, "PBEsol against r²SCAN": {"on_each_member's_sign": {"agree": 19, "disagree": 0, "too_close_to_tell": 1}, "on_each_pair's_order": {"agree": 164, "disagree": 9, "too_close_to_tell": 17}, "mean_difference": -0.0115, "mean_absolute_difference_as_percent_of_the_mean_size": 13.4, "mean_absolute_difference_in_changes_between_members_as_percent_of_their_mean_size": 27.8}, "RPBE against r²SCAN": {"on_each_member's_sign": {"agree": 20, "disagree": 0}, "on_each_pair's_order": {"agree": 169, "disagree": 4, "too_close_to_tell": 17}, "mean_difference": -0.0785, "mean_absolute_difference_as_percent_of_the_mean_size": 11.1, "mean_absolute_difference_in_changes_between_members_as_percent_of_their_mean_size": 14.2}, "r²SCAN+rVV10 against r²SCAN": {"on_each_member's_sign": {"agree": 18, "disagree": 0}, "on_each_pair's_order": {"agree": 144, "disagree": 0, "too_close_to_tell": 9}, "mean_difference": 0.015, "mean_absolute_difference_as_percent_of_the_mean_size": 2.2, "mean_absolute_difference_in_changes_between_members_as_percent_of_their_mean_size": 3.2}}}, {"quantity": "log₁₀ of a lone interstitial's diffusivity in m²/s, in the fastest direction at 400 °C, by transition-state theory with the guest's own vibrations", "methods_and_checks": [{"for": ["Ti", "V", "Cu", "Nb", "Mo", "Ru", "Rh", "Pd", "Ag", "Hf", "Ta", "β-Ta", "W", "β-W", "Re", "Ir", "Pt", "Au"], "about": "Calculated in VASP, in an ideal crystal, at r²SCAN's structures, which began from learned potentials' searches. The other methods are single points. We found no sound measurement for this sort of guest and host, so these values are unchecked."}, {"for": ["Fe", "Ni"], "about": "Calculated in VASP, in an ideal crystal, at RPBE's structures, which began from learned potentials' searches. The other methods are single points. We found no sound measurement for this sort of guest and host, so these values are unchecked."}], "members": [{"member": "Ti", "r²SCAN": -15.7, "r²SCAN+rVV10": -15.8, "PBEsol": -14.4, "RPBE": -15.0}, {"member": "V", "note": "Its own record lists a doubt.", "r²SCAN": -12.0, "r²SCAN+rVV10": -12.1, "PBEsol": -12.1, "RPBE": -11.8}, {"member": "Fe", "note": "With vacancies in equilibrium, RPBE has only about 10^-18 of the guests as interstitials at 400 °C. Its own record lists a doubt.", "RPBE": -8.4, "r²SCAN": -10.3, "PBEsol": -7.5}, {"member": "Ni", "note": "With vacancies in equilibrium, RPBE has only about 10^-18 of the guests as interstitials at 400 °C.", "RPBE": -9.8, "r²SCAN": -8.8, "PBEsol": -11.2}, {"member": "Cu", "note": "With vacancies in equilibrium, r²SCAN has only about 10^-19 of the guests as interstitials at 400 °C. Its own record lists a doubt.", "r²SCAN": -8.9, "r²SCAN+rVV10": -9.1, "PBEsol": -8.8, "RPBE": -8.1}, {"member": "Nb", "r²SCAN": -14.7, "r²SCAN+rVV10": -14.9, "PBEsol": -15.0, "RPBE": -14.0}, {"member": "Mo", "note": "With vacancies in equilibrium, r²SCAN has only about 10^-23 of the guests as interstitials at 400 °C.", "r²SCAN": -8.2, "r²SCAN+rVV10": -8.2, "PBEsol": -8.0, "RPBE": -8.1}, {"member": "Ru", "note": "With vacancies in equilibrium, r²SCAN has only about 10^-25 of the guests as interstitials at 400 °C. Its own record lists a doubt.", "r²SCAN": -13.0, "r²SCAN+rVV10": -13.1, "PBEsol": -13.3, "RPBE": -12.6}, {"member": "Rh", "note": "With vacancies in equilibrium, r²SCAN has only about 10^-22 of the guests as interstitials at 400 °C. Its own record lists a doubt.", "r²SCAN": -16.1, "r²SCAN+rVV10": -16.4, "PBEsol": -17.5, "RPBE": -15.6}, {"member": "Pd", "note": "With vacancies in equilibrium, r²SCAN has only about 10^-16 of the guests as interstitials at 400 °C. Its own record lists a doubt.", "r²SCAN": -9.1, "r²SCAN+rVV10": -9.3, "PBEsol": -10.5, "RPBE": -8.6}, {"member": "Ag", "note": "With vacancies in equilibrium, r²SCAN has only about 10^-16 of the guests as interstitials at 400 °C.", "r²SCAN": -8.5, "r²SCAN+rVV10": -8.7, "PBEsol": -8.5, "RPBE": -7.8}, {"member": "Hf", "r²SCAN": -21.5, "r²SCAN+rVV10": -21.6, "PBEsol": -19.8, "RPBE": -20.0}, {"member": "Ta", "note": "With vacancies in equilibrium, r²SCAN has only about 10^-1 of the guests as interstitials at 400 °C.", "r²SCAN": -15.0, "r²SCAN+rVV10": -15.2, "PBEsol": -14.9, "RPBE": -14.0}, {"member": "β-Ta", "note": "With vacancies in equilibrium, r²SCAN has only about 10^-1 of the guests as interstitials at 400 °C.", "r²SCAN": -13.0, "r²SCAN+rVV10": -13.2, "PBEsol": -12.9, "RPBE": -12.5}, {"member": "W", "note": "With vacancies in equilibrium, r²SCAN has only about 10^-30 of the guests as interstitials at 400 °C.", "r²SCAN": -8.4, "r²SCAN+rVV10": -8.4, "PBEsol": -8.3, "RPBE": -8.4}, {"member": "β-W", "note": "With vacancies in equilibrium, r²SCAN has only about 10^-15 of the guests as interstitials at 400 °C.", "r²SCAN": -13.6, "r²SCAN+rVV10": -13.7, "PBEsol": -14.0, "RPBE": -13.2}, {"member": "Re", "note": "With vacancies in equilibrium, r²SCAN has only about 10^-17 of the guests as interstitials at 400 °C. Its own record lists a doubt.", "r²SCAN": -11.7, "r²SCAN+rVV10": -11.4, "PBEsol": -10.4, "RPBE": -11.4}, {"member": "Ir", "note": "With vacancies in equilibrium, r²SCAN has only about 10^-31 of the guests as interstitials at 400 °C. Its own record lists a doubt.", "r²SCAN": -22.0, "r²SCAN+rVV10": -22.1, "PBEsol": -21.1, "RPBE": -20.5}, {"member": "Pt", "note": "With vacancies in equilibrium, r²SCAN has only about 10^-22 of the guests as interstitials at 400 °C. Its own record lists a doubt.", "r²SCAN": -13.8, "r²SCAN+rVV10": -13.9, "PBEsol": -13.4, "RPBE": -12.8}, {"member": "Au", "note": "With vacancies in equilibrium, r²SCAN has only about 10^-16 of the guests as interstitials at 400 °C. Its own record lists a doubt.", "r²SCAN": -8.6, "r²SCAN+rVV10": -8.8, "PBEsol": -9.5, "RPBE": -8.5}], "agreement": {"margin": 0.3, "all methods": {"on_each_member's_sign": {"agree": 20, "disagree": 0}, "on_each_pair's_order": {"agree": 157, "disagree": 10, "too_close_to_tell": 23}}, "PBEsol against r²SCAN": {"on_each_member's_sign": {"agree": 20, "disagree": 0}, "on_each_pair's_order": {"agree": 162, "disagree": 10, "too_close_to_tell": 18}, "mean_difference": 0.09, "mean_absolute_difference_as_percent_of_the_mean_size": 6.4, "mean_absolute_difference_in_changes_between_members_as_percent_of_their_mean_size": 28.4}, "RPBE against r²SCAN": {"on_each_member's_sign": {"agree": 20, "disagree": 0}, "on_each_pair's_order": {"agree": 162, "disagree": 1, "too_close_to_tell": 27}, "mean_difference": 0.59, "mean_absolute_difference_as_percent_of_the_mean_size": 5.5, "mean_absolute_difference_in_changes_between_members_as_percent_of_their_mean_size": 15.1}, "r²SCAN+rVV10 against r²SCAN": {"on_each_member's_sign": {"agree": 18, "disagree": 0}, "on_each_pair's_order": {"agree": 142, "disagree": 0, "too_close_to_tell": 11}, "mean_difference": -0.117, "mean_absolute_difference_as_percent_of_the_mean_size": 1.2, "mean_absolute_difference_in_changes_between_members_as_percent_of_their_mean_size": 2.7}}}]}